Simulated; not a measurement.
{"series": "Thermal ALD on Pt(111) with O2 and then H2", "what_changes": "the metal's precursor", "about": "These values are gathered from the members' own records, and the series may have further members that aren't given here. A pair of members is compared in the methods that have both. The methods disagree on it if two put it in opposite orders, each by more than any stated margin, and it's otherwise too close to tell if one is within that margin. Signs are counted likewise. A percentage is null where the mean size is within the margin. Agreement between methods doesn't show that they're right.", "quantities": [{"quantity": "the lowest temperature at which the film grows, limited or not, in K", "methods_and_checks": ["Our own mean-field simulations of thermal ALD on one face of the film, every 25 °C from 50 to 650 °C, with rate constants from plane-wave DFT: rev-vdW-DF2's structures and vibrations, and each functional's single points. Doses are 10 Pa of the precursor for 2 s and 100 Pa of each co-reactant for 10 s. optB88-vdW is close kin to rev-vdW-DF2, and RPBE has no dispersion, which can give a molecule a false barrier to landing. The model has only the film's own surface and buries free carbon only where a quantity says so, so it can miss the decomposition that ends a real window. It assumes that by-products never return, so that an uphill cycle can run, that a dose of Si or B limits itself, and that just one layer of a compound film can react in a cycle, and mixes freely. It also assumes that H and a co-reactant's own species don't crowd the precursor's, though in DFT's layers they do. Many windows rest on that, so a note gives rev-vdW-DF2's value with shared crowding where it differs. Each cycle has its own list of steps, whose choice can change a carbon-bearing precursor's growth hundreds of times, and decide whether there is any. A full layer can jam, since a step's products need their whole size in it, which can give a false lack of growth. Growth can be very sensitive to those sizes: making one residue 7% smaller cut one cycle's a hundredfold, and giving fragments that differ only in H their own sizes, in place of one, moved some onsets by over 200 K, in several functionals alike. Growth counts as the film's where it's near its composition, the precursor doesn't go on depositing with its residues, and no one foreign solid stays favoured, with over one atom a nm² of its foreign elements on the face, through all the doses (in unlimited growth, the precursor's) of the last cycle, or of most of the last ones where they swing. One usually is after some dose, so a real film may be impure. Growth doesn't count as self-limited where a longer dose of the precursor, or of a co-reactant with Al or Zn, was found to raise the deposit steeply, to several layers. All four functionals put every checked deposition from a halide, a carbonyl or RuO4 too far uphill, by about half of its enthalpy's mean size, so a lack of growth, or etching, may be false even where they agree. This model missed our pass mark against published processes (70% of each outcome right, and temperatures within 50 K, better than guessing their median and 75% in order). So did an earlier version, whose cases guided its changes. It ran at its own doses, on flat faces, and is fitted to no case, but wasn't built blind to any. Growth counted, self-limited or not, at any temperature that the paper tried, unless one foreign solid stayed favoured. The figures are rev-vdW-DF2's. Its new cases are too few for a pass. Of 6 processes that grew the metal, it grew it in 3, but all of those are just old cases with one more dose. In 6 that grew an oxide or a nitride, it grew no metal, but nothing else either. For 7 precursors, its temperatures of decomposition were a mean 219 K from the published ones (42% of the absolute temperature; +162 K with its sign), or 120 K (23%; +40 K) if their carbon can become graphite, against 85 K for guessing their median. Many of the published ones are only upper bounds, and one is disputed. On the old cases, which are no test of the changes, it grew the metal in 19 of the 24 that did (RPBE in 4, and rev-vdW-DF2 in 2 if every adsorbate crowds every other), and wrongly in 3 of the 11 that didn't. It was off by 78 K (16%; +58 K) in 18 lowest reported temperatures of growth, against 47 K for guessing, and by 267 K (50%; +255 K) in 8 of decomposition, or 126 K (24%; +37 K) with graphite, against 86 K. Temperatures outside 50 to 650 °C count as those ends, and without graphite 9 of the 15 precursors didn't decompose below 650 °C. Most of the processes that grew the metal burn the ligands of Ru, Rh or Ir, and none confirms the model's growth from a chloride, or of a silicide or an aluminide. The model also missed our pass mark on published processes for Co, Cu, Ni, Pt, W and four nitrides, with no silicide or aluminide among them. They were listed beforehand, but the model was then changed after runs on closely related cycles, and a few weren't calculated. In rev-vdW-DF2 it grew the metal in 13 of 15 that did (7 if every adsorbate crowds every other, and 4 in RPBE), though two of those were only a Cu precursor's own decomposition. The count stayed at 13 until more of nitrogen's steps were added, which made it 14, but that came after these results had been seen, so the gain is no test. It grew the metal in just 2 of 12 more that had been set aside as poorer tests. It grew a conducting nitride in 2 of 10 that did, and only from 450 °C. Of 28 that gave an oxide, another nitride or nothing, it wrongly grew the conductor in 11 (4 with that crowding), and nothing in 14. With O₂ or O₃ as the only co-reactant, all 12 processes of Co, Cu, Ni and W really gave oxides, but it gave the metal in 7. It was off by a mean 122 K (23% of the absolute temperature; +89 K with its sign) in 11 lowest reported temperatures of growth, most of all on the nitrides, against 79 K for guessing their median. In 11 temperatures of decomposition, many only bounds and none on Cu or Ni, it was off by 264 K (51%; +264 K), or 135 K (26%; +84 K) with graphite, against 66 K. Those figures count as 650 °C the 2 that didn't grow below that, and the 7 that didn't decompose (1 with graphite)."], "members": [{"member": "Pt(CH2CHCH2)2", "note": "Perhaps lower in RPBE. With shared crowding, 323 K. The cycles already deposit from 323 K in rev-vdW-DF2 (solid C), 373 K in r²SCAN+rVV10 (solid C) and 323 K in optB88-vdW (solid C), and only the favouring of that solid keeps this from counting. How much of it would form wasn't calculated. At 300 °C rev-vdW-DF2 favours solid C after Pt(CH2CHCH2)2, by 1.39 eV an atom; and Pt3O4 after O2, by 0.12 eV an atom. The model keeps such atoms on top, for another dose to remove, so a real film may be less pure, or that solid. As the precursor lands, a ligand already lets go of much of its hold on the metal, so its binding includes that, and its first barriers aren't those of the whole molecule. Whether a search finds such a form is partly chance, and can make similar precursors' binding differ by over 2 eV. The precursor's carbon has no sink in the model's main runs, so any that stays shuts the face, and limits the growth by assumption. A lack of deposition by the precursor alone, or a window's upper end, is therefore no sign that it's stable. In the other limit, if its carbon can also become graphite with no barrier, which may be too easy, the precursor alone first goes on depositing at 50 °C in rev-vdW-DF2. Only bare C atoms and chains become graphite, so any other fragments can jam the face, and delay that by over 100 K. PtO2 leaves as fast as its vapour pressure in the model allows at 450 to 500 °C in optB88-vdW. That rate is an upper bound, and the pressure can be several powers of ten off, so any etching, onset or end of growth there is unsure. Growth counts as self-limited at 250 to 325 °C in rev-vdW-DF2; 300 to 400 °C in r²SCAN+rVV10; 275 °C in optB88-vdW, though it's unlimited at a lower temperature. Only thresholds tell the two apart, so it may still rise in step with the dose. ", "rev-vdW-DF2": 523.0, "r²SCAN+rVV10": 573.0, "optB88-vdW": 548.0, "RPBE": 323.0}, {"member": "Pt(CH3)2(CO)2", "note": "None up to 923 K in rev-vdW-DF2, optB88-vdW and RPBE. Perhaps lower in r²SCAN+rVV10. The cycles already deposit from 323 K in rev-vdW-DF2 (solid C), 323 K in optB88-vdW (solid C) and 323 K in RPBE (solid C), and only the favouring of that solid keeps this from counting. How much of it would form wasn't calculated. The precursor's carbon has no sink in the model's main runs, so any that stays shuts the face, and limits the growth by assumption. A lack of deposition by the precursor alone, or a window's upper end, is therefore no sign that it's stable. In the other limit, if its carbon can also become graphite with no barrier, which may be too easy, the precursor alone first goes on depositing at 125 °C in rev-vdW-DF2. Only bare C atoms and chains become graphite, so any other fragments can jam the face, and delay that by over 100 K. PtO2 leaves as fast as its vapour pressure in the model allows at 450 to 500 °C in optB88-vdW. That rate is an upper bound, and the pressure can be several powers of ten off, so any etching, onset or end of growth there is unsure. Growth counts as self-limited at 125 °C in optB88-vdW, but may not be saturated, since at up to 100 K less the deposit rises steeply with a longer dose.", "r²SCAN+rVV10": 323.0}, {"member": "Pt(CH3)2(cod)", "note": "None up to 923 K in RPBE. With shared crowding, 723 K. The cycles already deposit from 448 K in optB88-vdW (solid C), and only the favouring of that solid keeps this from counting. How much of it would form wasn't calculated. At 300 °C rev-vdW-DF2 favours solid C after Pt(CH3)2(cod), by 1.09 eV an atom; and Pt3O4 after O2, by 0.12 eV an atom. The model keeps such atoms on top, for another dose to remove, so a real film may be less pure, or that solid. As the precursor lands, a ligand already lets go of much of its hold on the metal, so its binding includes that, and its first barriers aren't those of the whole molecule. Whether a search finds such a form is partly chance, and can make similar precursors' binding differ by over 2 eV. The precursor's carbon has no sink in the model's main runs, so any that stays shuts the face, and limits the growth by assumption. A lack of deposition by the precursor alone, or a window's upper end, is therefore no sign that it's stable. In the other limit, if its carbon can also become graphite with no barrier, which may be too easy, the precursor alone first goes on depositing at 450 °C in rev-vdW-DF2. Only bare C atoms and chains become graphite, so any other fragments can jam the face, and delay that by over 100 K. PtO2 leaves as fast as its vapour pressure in the model allows at 450 to 500 °C in optB88-vdW. That rate is an upper bound, and the pressure can be several powers of ten off, so any etching, onset or end of growth there is unsure. Up to 400 °C the film is etched as PtO2 in only some functionals (325 to 400 °C in RPBE), so that may be their error. At 325 °C that gas's vapour pressure is about 1e-10 Pa in rev-vdW-DF2, 1e-17 Pa in r²SCAN+rVV10, 1e-11 Pa in optB88-vdW and 1e3 Pa in RPBE.", "rev-vdW-DF2": 448.0, "r²SCAN+rVV10": 523.0, "optB88-vdW": 498.0}, {"member": "Pt(CH3)3Cp", "note": "None up to 923 K in RPBE. With shared crowding, 323 K. The cycles already deposit from 423 K in rev-vdW-DF2 (solid C) and 398 K in optB88-vdW (solid C), and only the favouring of that solid keeps this from counting. How much of it would form wasn't calculated. At 300 °C rev-vdW-DF2 favours solid C after Pt(CH3)3Cp, by 0.96 eV an atom; and Pt3O4 after O2, by 0.12 eV an atom. The model keeps such atoms on top, for another dose to remove, so a real film may be less pure, or that solid. As the precursor lands, a ligand already lets go of much of its hold on the metal, so its binding includes that, and its first barriers aren't those of the whole molecule. Whether a search finds such a form is partly chance, and can make similar precursors' binding differ by over 2 eV. The precursor's carbon has no sink in the model's main runs, so any that stays shuts the face, and limits the growth by assumption. A lack of deposition by the precursor alone, or a window's upper end, is therefore no sign that it's stable. In the other limit, if its carbon can also become graphite with no barrier, which may be too easy, the precursor alone first goes on depositing at 425 °C in rev-vdW-DF2. Only bare C atoms and chains become graphite, so any other fragments can jam the face, and delay that by over 100 K. PtO2 leaves as fast as its vapour pressure in the model allows at 450 to 500 °C in optB88-vdW. That rate is an upper bound, and the pressure can be several powers of ten off, so any etching, onset or end of growth there is unsure. Up to 400 °C the film is etched as PtO2 in only some functionals (325 to 400 °C in RPBE), so that may be their error. At 325 °C that gas's vapour pressure is about 1e-10 Pa in rev-vdW-DF2, 1e-17 Pa in r²SCAN+rVV10, 1e-11 Pa in optB88-vdW and 1e3 Pa in RPBE.", "rev-vdW-DF2": 473.0, "r²SCAN+rVV10": 498.0, "optB88-vdW": 473.0}, {"member": "Pt(MeCp)(CH3)3", "note": "None up to 923 K in RPBE. With shared crowding, 523 K. The cycles already deposit from 448 K in optB88-vdW (solid C), and only the favouring of that solid keeps this from counting. How much of it would form wasn't calculated. At 300 °C rev-vdW-DF2 favours solid C after Pt(MeCp)(CH3)3, by 0.99 eV an atom; and Pt3O4 after O2, by 0.12 eV an atom. The model keeps such atoms on top, for another dose to remove, so a real film may be less pure, or that solid. The precursor's carbon has no sink in the model's main runs, so any that stays shuts the face, and limits the growth by assumption. A lack of deposition by the precursor alone, or a window's upper end, is therefore no sign that it's stable. In the other limit, if its carbon can also become graphite with no barrier, which may be too easy, the precursor alone first goes on depositing at 425 °C in rev-vdW-DF2. Only bare C atoms and chains become graphite, so any other fragments can jam the face, and delay that by over 100 K. PtO2 leaves as fast as its vapour pressure in the model allows at 450 to 500 °C in optB88-vdW. That rate is an upper bound, and the pressure can be several powers of ten off, so any etching, onset or end of growth there is unsure. Up to 400 °C the film is etched as PtO2 in only some functionals (325 to 400 °C in RPBE), so that may be their error. At 325 °C that gas's vapour pressure is about 1e-10 Pa in rev-vdW-DF2, 1e-17 Pa in r²SCAN+rVV10, 1e-11 Pa in optB88-vdW and 1e3 Pa in RPBE.", "rev-vdW-DF2": 448.0, "r²SCAN+rVV10": 523.0, "optB88-vdW": 523.0}, {"member": "Pt(PF3)4", "note": "None up to 923 K in RPBE. Perhaps lower in rev-vdW-DF2, r²SCAN+rVV10 and optB88-vdW. At 50 °C rev-vdW-DF2 favours solid Pt3O4 after O2, by 0.12 eV an atom. The model keeps such atoms on top, for another dose to remove, so a real film may be less pure, or that solid. PtO2 leaves as fast as its vapour pressure in the model allows at 450 to 500 °C in optB88-vdW. That rate is an upper bound, and the pressure can be several powers of ten off, so any etching, onset or end of growth there is unsure. Up to 400 °C the film is etched as PtO2 in only some functionals (325 to 400 °C in RPBE), so that may be their error. At 325 °C that gas's vapour pressure is about 1e-10 Pa in rev-vdW-DF2, 1e-17 Pa in r²SCAN+rVV10, 1e-11 Pa in optB88-vdW and 1e3 Pa in RPBE.", "rev-vdW-DF2": 323.0, "r²SCAN+rVV10": 323.0, "optB88-vdW": 323.0}, {"member": "Pt(acac)2", "note": "None up to 923 K in RPBE. With shared crowding, 348 K. The cycles already deposit from 323 K in rev-vdW-DF2 (solid C) and 323 K in optB88-vdW (solid C), and only the favouring of that solid keeps this from counting. How much of it would form wasn't calculated. At 300 °C rev-vdW-DF2 favours solid C after Pt(acac)2, by 1.09 eV an atom; and Pt3O4 after O2, by 0.12 eV an atom. The model keeps such atoms on top, for another dose to remove, so a real film may be less pure, or that solid. The precursor's carbon has no sink in the model's main runs, so any that stays shuts the face, and limits the growth by assumption. A lack of deposition by the precursor alone, or a window's upper end, is therefore no sign that it's stable. In the other limit, if its carbon can also become graphite with no barrier, which may be too easy, the precursor alone first goes on depositing at 175 °C in rev-vdW-DF2. Only bare C atoms and chains become graphite, so any other fragments can jam the face, and delay that by over 100 K. PtO2 leaves as fast as its vapour pressure in the model allows at 450 to 500 °C in optB88-vdW. That rate is an upper bound, and the pressure can be several powers of ten off, so any etching, onset or end of growth there is unsure. Up to 400 °C the film is etched as PtO2 in only some functionals (325 to 400 °C in RPBE), so that may be their error. At 325 °C that gas's vapour pressure is about 1e-10 Pa in rev-vdW-DF2, 1e-17 Pa in r²SCAN+rVV10, 1e-11 Pa in optB88-vdW and 1e3 Pa in RPBE.", "rev-vdW-DF2": 448.0, "r²SCAN+rVV10": 348.0, "optB88-vdW": 448.0}], "agreement": {"all methods but RPBE": {"on_each_member's_sign": {"agree": 6, "disagree": 0}, "on_each_pair's_order": {"agree": 7, "disagree": 0, "too_close_to_tell": 8}}, "all methods": {"on_each_member's_sign": {"agree": 6, "disagree": 0}, "on_each_pair's_order": {"agree": 7, "disagree": 0, "too_close_to_tell": 8}}, "rev-vdW-DF2 against r²SCAN+rVV10": {"on_each_member's_sign": {"agree": 6, "disagree": 0}, "on_each_pair's_order": {"agree": 8, "disagree": 0, "too_close_to_tell": 7}, "mean_difference": -20.8, "mean_absolute_difference_as_percent_of_the_mean_size": 11.7, "mean_absolute_difference_in_changes_between_members_as_percent_of_their_mean_size": 62.5}, "optB88-vdW against r²SCAN+rVV10": {"on_each_member's_sign": {"agree": 6, "disagree": 0}, "on_each_pair's_order": {"agree": 9, "disagree": 0, "too_close_to_tell": 6}, "mean_difference": 4.17, "mean_absolute_difference_as_percent_of_the_mean_size": 6.3, "mean_absolute_difference_in_changes_between_members_as_percent_of_their_mean_size": 40.3}}}, {"quantity": "the lowest temperature at which the precursor by itself goes on depositing its metal, or a carbide, nitride, oxide or phosphide of it, in K", "methods_and_checks": ["Our own mean-field simulations of thermal ALD on one face of the film, every 25 °C from 50 to 650 °C, with rate constants from plane-wave DFT: rev-vdW-DF2's structures and vibrations, and each functional's single points. Doses are 10 Pa of the precursor for 2 s and 100 Pa of each co-reactant for 10 s. optB88-vdW is close kin to rev-vdW-DF2, and RPBE has no dispersion, which can give a molecule a false barrier to landing. The model has only the film's own surface and buries free carbon only where a quantity says so, so it can miss the decomposition that ends a real window. It assumes that by-products never return, so that an uphill cycle can run, that a dose of Si or B limits itself, and that just one layer of a compound film can react in a cycle, and mixes freely. It also assumes that H and a co-reactant's own species don't crowd the precursor's, though in DFT's layers they do. Many windows rest on that, so a note gives rev-vdW-DF2's value with shared crowding where it differs. Each cycle has its own list of steps, whose choice can change a carbon-bearing precursor's growth hundreds of times, and decide whether there is any. A full layer can jam, since a step's products need their whole size in it, which can give a false lack of growth. Growth can be very sensitive to those sizes: making one residue 7% smaller cut one cycle's a hundredfold, and giving fragments that differ only in H their own sizes, in place of one, moved some onsets by over 200 K, in several functionals alike. Growth counts as the film's where it's near its composition, the precursor doesn't go on depositing with its residues, and no one foreign solid stays favoured, with over one atom a nm² of its foreign elements on the face, through all the doses (in unlimited growth, the precursor's) of the last cycle, or of most of the last ones where they swing. One usually is after some dose, so a real film may be impure. Growth doesn't count as self-limited where a longer dose of the precursor, or of a co-reactant with Al or Zn, was found to raise the deposit steeply, to several layers. All four functionals put every checked deposition from a halide, a carbonyl or RuO4 too far uphill, by about half of its enthalpy's mean size, so a lack of growth, or etching, may be false even where they agree. This model missed our pass mark against published processes (70% of each outcome right, and temperatures within 50 K, better than guessing their median and 75% in order). So did an earlier version, whose cases guided its changes. It ran at its own doses, on flat faces, and is fitted to no case, but wasn't built blind to any. Growth counted, self-limited or not, at any temperature that the paper tried, unless one foreign solid stayed favoured. The figures are rev-vdW-DF2's. Its new cases are too few for a pass. Of 6 processes that grew the metal, it grew it in 3, but all of those are just old cases with one more dose. In 6 that grew an oxide or a nitride, it grew no metal, but nothing else either. For 7 precursors, its temperatures of decomposition were a mean 219 K from the published ones (42% of the absolute temperature; +162 K with its sign), or 120 K (23%; +40 K) if their carbon can become graphite, against 85 K for guessing their median. Many of the published ones are only upper bounds, and one is disputed. On the old cases, which are no test of the changes, it grew the metal in 19 of the 24 that did (RPBE in 4, and rev-vdW-DF2 in 2 if every adsorbate crowds every other), and wrongly in 3 of the 11 that didn't. It was off by 78 K (16%; +58 K) in 18 lowest reported temperatures of growth, against 47 K for guessing, and by 267 K (50%; +255 K) in 8 of decomposition, or 126 K (24%; +37 K) with graphite, against 86 K. Temperatures outside 50 to 650 °C count as those ends, and without graphite 9 of the 15 precursors didn't decompose below 650 °C. Most of the processes that grew the metal burn the ligands of Ru, Rh or Ir, and none confirms the model's growth from a chloride, or of a silicide or an aluminide. The model also missed our pass mark on published processes for Co, Cu, Ni, Pt, W and four nitrides, with no silicide or aluminide among them. They were listed beforehand, but the model was then changed after runs on closely related cycles, and a few weren't calculated. In rev-vdW-DF2 it grew the metal in 13 of 15 that did (7 if every adsorbate crowds every other, and 4 in RPBE), though two of those were only a Cu precursor's own decomposition. The count stayed at 13 until more of nitrogen's steps were added, which made it 14, but that came after these results had been seen, so the gain is no test. It grew the metal in just 2 of 12 more that had been set aside as poorer tests. It grew a conducting nitride in 2 of 10 that did, and only from 450 °C. Of 28 that gave an oxide, another nitride or nothing, it wrongly grew the conductor in 11 (4 with that crowding), and nothing in 14. With O₂ or O₃ as the only co-reactant, all 12 processes of Co, Cu, Ni and W really gave oxides, but it gave the metal in 7. It was off by a mean 122 K (23% of the absolute temperature; +89 K with its sign) in 11 lowest reported temperatures of growth, most of all on the nitrides, against 79 K for guessing their median. In 11 temperatures of decomposition, many only bounds and none on Cu or Ni, it was off by 264 K (51%; +264 K), or 135 K (26%; +84 K) with graphite, against 66 K. Those figures count as 650 °C the 2 that didn't grow below that, and the 7 that didn't decompose (1 with graphite)."], "members": [{"member": "Pt(CH2CHCH2)2", "note": "Perhaps lower in rev-vdW-DF2, r²SCAN+rVV10 and optB88-vdW. As the precursor lands, a ligand already lets go of much of its hold on the metal, so its binding includes that, and its first barriers aren't those of the whole molecule. Whether a search finds such a form is partly chance, and can make similar precursors' binding differ by over 2 eV. The precursor's carbon has no sink in the model's main runs, so any that stays shuts the face, and limits the growth by assumption. A lack of deposition by the precursor alone, or a window's upper end, is therefore no sign that it's stable. In the other limit, if its carbon can also become graphite with no barrier, which may be too easy, the precursor alone first goes on depositing at 50 °C in rev-vdW-DF2. Only bare C atoms and chains become graphite, so any other fragments can jam the face, and delay that by over 100 K.", "rev-vdW-DF2": 323.0, "r²SCAN+rVV10": 323.0, "optB88-vdW": 323.0, "RPBE": 473.0}, {"member": "Pt(CH3)2(CO)2", "note": "With shared crowding, 473 K. The precursor's carbon has no sink in the model's main runs, so any that stays shuts the face, and limits the growth by assumption. A lack of deposition by the precursor alone, or a window's upper end, is therefore no sign that it's stable. In the other limit, if its carbon can also become graphite with no barrier, which may be too easy, the precursor alone first goes on depositing at 125 °C in rev-vdW-DF2. Only bare C atoms and chains become graphite, so any other fragments can jam the face, and delay that by over 100 K.", "rev-vdW-DF2": 398.0, "r²SCAN+rVV10": 398.0, "optB88-vdW": 398.0, "RPBE": 398.0}, {"member": "Pt(CH3)2(cod)", "note": "No temperature can be given in rev-vdW-DF2, r²SCAN+rVV10, optB88-vdW and RPBE. As the precursor lands, a ligand already lets go of much of its hold on the metal, so its binding includes that, and its first barriers aren't those of the whole molecule. Whether a search finds such a form is partly chance, and can make similar precursors' binding differ by over 2 eV. The precursor's carbon has no sink in the model's main runs, so any that stays shuts the face, and limits the growth by assumption. A lack of deposition by the precursor alone, or a window's upper end, is therefore no sign that it's stable. In the other limit, if its carbon can also become graphite with no barrier, which may be too easy, the precursor alone first goes on depositing at 450 °C in rev-vdW-DF2. Only bare C atoms and chains become graphite, so any other fragments can jam the face, and delay that by over 100 K."}, {"member": "Pt(CH3)3Cp", "note": "No temperature can be given in rev-vdW-DF2, r²SCAN+rVV10 and RPBE. As the precursor lands, a ligand already lets go of much of its hold on the metal, so its binding includes that, and its first barriers aren't those of the whole molecule. Whether a search finds such a form is partly chance, and can make similar precursors' binding differ by over 2 eV. The precursor's carbon has no sink in the model's main runs, so any that stays shuts the face, and limits the growth by assumption. A lack of deposition by the precursor alone, or a window's upper end, is therefore no sign that it's stable. In the other limit, if its carbon can also become graphite with no barrier, which may be too easy, the precursor alone first goes on depositing at 425 °C in rev-vdW-DF2. Only bare C atoms and chains become graphite, so any other fragments can jam the face, and delay that by over 100 K.", "optB88-vdW": 923.0}, {"member": "Pt(MeCp)(CH3)3", "note": "No temperature can be given in rev-vdW-DF2, r²SCAN+rVV10 and RPBE. The precursor's carbon has no sink in the model's main runs, so any that stays shuts the face, and limits the growth by assumption. A lack of deposition by the precursor alone, or a window's upper end, is therefore no sign that it's stable. In the other limit, if its carbon can also become graphite with no barrier, which may be too easy, the precursor alone first goes on depositing at 425 °C in rev-vdW-DF2. Only bare C atoms and chains become graphite, so any other fragments can jam the face, and delay that by over 100 K.", "optB88-vdW": 923.0}, {"member": "Pt(PF3)4", "note": "None up to 923 K in RPBE. Perhaps lower in rev-vdW-DF2, r²SCAN+rVV10 and optB88-vdW.", "rev-vdW-DF2": 323.0, "r²SCAN+rVV10": 323.0, "optB88-vdW": 323.0}, {"member": "Pt(acac)2", "note": "No temperature can be given in rev-vdW-DF2 and RPBE. The precursor's carbon has no sink in the model's main runs, so any that stays shuts the face, and limits the growth by assumption. A lack of deposition by the precursor alone, or a window's upper end, is therefore no sign that it's stable. In the other limit, if its carbon can also become graphite with no barrier, which may be too easy, the precursor alone first goes on depositing at 175 °C in rev-vdW-DF2. Only bare C atoms and chains become graphite, so any other fragments can jam the face, and delay that by over 100 K.", "r²SCAN+rVV10": 673.0, "optB88-vdW": 598.0}], "agreement": {"all methods but RPBE": {"on_each_member's_sign": {"agree": 4, "disagree": 0}, "on_each_pair's_order": {"agree": 5, "disagree": 0, "too_close_to_tell": 1}}, "all methods": {"on_each_member's_sign": {"agree": 4, "disagree": 0}, "on_each_pair's_order": {"agree": 4, "disagree": 1, "too_close_to_tell": 1}}, "r²SCAN+rVV10 against optB88-vdW": {"on_each_member's_sign": {"agree": 4, "disagree": 0}, "on_each_pair's_order": {"agree": 5, "disagree": 0, "too_close_to_tell": 1}, "mean_difference": 18.8, "mean_absolute_difference_as_percent_of_the_mean_size": 4.6}, "rev-vdW-DF2 against optB88-vdW": {"on_each_member's_sign": {"agree": 3, "disagree": 0}, "on_each_pair's_order": {"agree": 2, "disagree": 0, "too_close_to_tell": 1}, "mean_difference": 0.0, "mean_absolute_difference_as_percent_of_the_mean_size": 0.0, "mean_absolute_difference_in_changes_between_members_as_percent_of_their_mean_size": 0.0}, "RPBE against optB88-vdW": {"on_each_member's_sign": {"agree": 2, "disagree": 0}, "on_each_pair's_order": {"agree": 0, "disagree": 1}, "mean_absolute_difference_as_percent_of_the_mean_size": 20.8, "mean_absolute_difference_in_changes_between_members_as_percent_of_their_mean_size": 200.0}}}, {"quantity": "the lowest temperature at which one dose of the precursor by itself leaves a C atom a nm² in broken ligands, in K", "methods_and_checks": ["Our own mean-field simulations of thermal ALD on one face of the film, every 25 °C from 50 to 650 °C, with rate constants from plane-wave DFT: rev-vdW-DF2's structures and vibrations, and each functional's single points. Doses are 10 Pa of the precursor for 2 s and 100 Pa of each co-reactant for 10 s. optB88-vdW is close kin to rev-vdW-DF2, and RPBE has no dispersion, which can give a molecule a false barrier to landing. The model has only the film's own surface and buries free carbon only where a quantity says so, so it can miss the decomposition that ends a real window. It assumes that by-products never return, so that an uphill cycle can run, that a dose of Si or B limits itself, and that just one layer of a compound film can react in a cycle, and mixes freely. It also assumes that H and a co-reactant's own species don't crowd the precursor's, though in DFT's layers they do. Many windows rest on that, so a note gives rev-vdW-DF2's value with shared crowding where it differs. Each cycle has its own list of steps, whose choice can change a carbon-bearing precursor's growth hundreds of times, and decide whether there is any. A full layer can jam, since a step's products need their whole size in it, which can give a false lack of growth. Growth can be very sensitive to those sizes: making one residue 7% smaller cut one cycle's a hundredfold, and giving fragments that differ only in H their own sizes, in place of one, moved some onsets by over 200 K, in several functionals alike. Growth counts as the film's where it's near its composition, the precursor doesn't go on depositing with its residues, and no one foreign solid stays favoured, with over one atom a nm² of its foreign elements on the face, through all the doses (in unlimited growth, the precursor's) of the last cycle, or of most of the last ones where they swing. One usually is after some dose, so a real film may be impure. Growth doesn't count as self-limited where a longer dose of the precursor, or of a co-reactant with Al or Zn, was found to raise the deposit steeply, to several layers. All four functionals put every checked deposition from a halide, a carbonyl or RuO4 too far uphill, by about half of its enthalpy's mean size, so a lack of growth, or etching, may be false even where they agree. This model missed our pass mark against published processes (70% of each outcome right, and temperatures within 50 K, better than guessing their median and 75% in order). So did an earlier version, whose cases guided its changes. It ran at its own doses, on flat faces, and is fitted to no case, but wasn't built blind to any. Growth counted, self-limited or not, at any temperature that the paper tried, unless one foreign solid stayed favoured. The figures are rev-vdW-DF2's. Its new cases are too few for a pass. Of 6 processes that grew the metal, it grew it in 3, but all of those are just old cases with one more dose. In 6 that grew an oxide or a nitride, it grew no metal, but nothing else either. For 7 precursors, its temperatures of decomposition were a mean 219 K from the published ones (42% of the absolute temperature; +162 K with its sign), or 120 K (23%; +40 K) if their carbon can become graphite, against 85 K for guessing their median. Many of the published ones are only upper bounds, and one is disputed. On the old cases, which are no test of the changes, it grew the metal in 19 of the 24 that did (RPBE in 4, and rev-vdW-DF2 in 2 if every adsorbate crowds every other), and wrongly in 3 of the 11 that didn't. It was off by 78 K (16%; +58 K) in 18 lowest reported temperatures of growth, against 47 K for guessing, and by 267 K (50%; +255 K) in 8 of decomposition, or 126 K (24%; +37 K) with graphite, against 86 K. Temperatures outside 50 to 650 °C count as those ends, and without graphite 9 of the 15 precursors didn't decompose below 650 °C. Most of the processes that grew the metal burn the ligands of Ru, Rh or Ir, and none confirms the model's growth from a chloride, or of a silicide or an aluminide. The model also missed our pass mark on published processes for Co, Cu, Ni, Pt, W and four nitrides, with no silicide or aluminide among them. They were listed beforehand, but the model was then changed after runs on closely related cycles, and a few weren't calculated. In rev-vdW-DF2 it grew the metal in 13 of 15 that did (7 if every adsorbate crowds every other, and 4 in RPBE), though two of those were only a Cu precursor's own decomposition. The count stayed at 13 until more of nitrogen's steps were added, which made it 14, but that came after these results had been seen, so the gain is no test. It grew the metal in just 2 of 12 more that had been set aside as poorer tests. It grew a conducting nitride in 2 of 10 that did, and only from 450 °C. Of 28 that gave an oxide, another nitride or nothing, it wrongly grew the conductor in 11 (4 with that crowding), and nothing in 14. With O₂ or O₃ as the only co-reactant, all 12 processes of Co, Cu, Ni and W really gave oxides, but it gave the metal in 7. It was off by a mean 122 K (23% of the absolute temperature; +89 K with its sign) in 11 lowest reported temperatures of growth, most of all on the nitrides, against 79 K for guessing their median. In 11 temperatures of decomposition, many only bounds and none on Cu or Ni, it was off by 264 K (51%; +264 K), or 135 K (26%; +84 K) with graphite, against 66 K. Those figures count as 650 °C the 2 that didn't grow below that, and the 7 that didn't decompose (1 with graphite)."], "members": [{"member": "Pt(CH2CHCH2)2", "note": "Perhaps lower in rev-vdW-DF2, r²SCAN+rVV10 and optB88-vdW. As the precursor lands, a ligand already lets go of much of its hold on the metal, so its binding includes that, and its first barriers aren't those of the whole molecule. Whether a search finds such a form is partly chance, and can make similar precursors' binding differ by over 2 eV. The precursor's carbon has no sink in the model's main runs, so any that stays shuts the face, and limits the growth by assumption. A lack of deposition by the precursor alone, or a window's upper end, is therefore no sign that it's stable. In the other limit, if its carbon can also become graphite with no barrier, which may be too easy, the precursor alone first goes on depositing at 50 °C in rev-vdW-DF2. Only bare C atoms and chains become graphite, so any other fragments can jam the face, and delay that by over 100 K.", "rev-vdW-DF2": 323.0, "r²SCAN+rVV10": 323.0, "optB88-vdW": 323.0, "RPBE": 348.0}, {"member": "Pt(CH3)2(CO)2", "note": "Perhaps lower in rev-vdW-DF2, r²SCAN+rVV10, optB88-vdW and RPBE. The precursor's carbon has no sink in the model's main runs, so any that stays shuts the face, and limits the growth by assumption. A lack of deposition by the precursor alone, or a window's upper end, is therefore no sign that it's stable. In the other limit, if its carbon can also become graphite with no barrier, which may be too easy, the precursor alone first goes on depositing at 125 °C in rev-vdW-DF2. Only bare C atoms and chains become graphite, so any other fragments can jam the face, and delay that by over 100 K.", "rev-vdW-DF2": 323.0, "r²SCAN+rVV10": 323.0, "optB88-vdW": 323.0, "RPBE": 323.0}, {"member": "Pt(CH3)2(cod)", "note": "None up to 923 K in RPBE. Perhaps lower in rev-vdW-DF2, r²SCAN+rVV10 and optB88-vdW. As the precursor lands, a ligand already lets go of much of its hold on the metal, so its binding includes that, and its first barriers aren't those of the whole molecule. Whether a search finds such a form is partly chance, and can make similar precursors' binding differ by over 2 eV. The precursor's carbon has no sink in the model's main runs, so any that stays shuts the face, and limits the growth by assumption. A lack of deposition by the precursor alone, or a window's upper end, is therefore no sign that it's stable. In the other limit, if its carbon can also become graphite with no barrier, which may be too easy, the precursor alone first goes on depositing at 450 °C in rev-vdW-DF2. Only bare C atoms and chains become graphite, so any other fragments can jam the face, and delay that by over 100 K.", "rev-vdW-DF2": 323.0, "r²SCAN+rVV10": 323.0, "optB88-vdW": 323.0}, {"member": "Pt(CH3)3Cp", "note": "None up to 923 K in RPBE. Perhaps lower in rev-vdW-DF2, r²SCAN+rVV10 and optB88-vdW. As the precursor lands, a ligand already lets go of much of its hold on the metal, so its binding includes that, and its first barriers aren't those of the whole molecule. Whether a search finds such a form is partly chance, and can make similar precursors' binding differ by over 2 eV. The precursor's carbon has no sink in the model's main runs, so any that stays shuts the face, and limits the growth by assumption. A lack of deposition by the precursor alone, or a window's upper end, is therefore no sign that it's stable. In the other limit, if its carbon can also become graphite with no barrier, which may be too easy, the precursor alone first goes on depositing at 425 °C in rev-vdW-DF2. Only bare C atoms and chains become graphite, so any other fragments can jam the face, and delay that by over 100 K.", "rev-vdW-DF2": 323.0, "r²SCAN+rVV10": 323.0, "optB88-vdW": 323.0}, {"member": "Pt(MeCp)(CH3)3", "note": "None up to 923 K in RPBE. Perhaps lower in rev-vdW-DF2, r²SCAN+rVV10 and optB88-vdW. The precursor's carbon has no sink in the model's main runs, so any that stays shuts the face, and limits the growth by assumption. A lack of deposition by the precursor alone, or a window's upper end, is therefore no sign that it's stable. In the other limit, if its carbon can also become graphite with no barrier, which may be too easy, the precursor alone first goes on depositing at 425 °C in rev-vdW-DF2. Only bare C atoms and chains become graphite, so any other fragments can jam the face, and delay that by over 100 K.", "rev-vdW-DF2": 323.0, "r²SCAN+rVV10": 323.0, "optB88-vdW": 323.0}, {"member": "Pt(acac)2", "note": "None up to 923 K in RPBE. Perhaps lower in rev-vdW-DF2, r²SCAN+rVV10 and optB88-vdW. The precursor's carbon has no sink in the model's main runs, so any that stays shuts the face, and limits the growth by assumption. A lack of deposition by the precursor alone, or a window's upper end, is therefore no sign that it's stable. In the other limit, if its carbon can also become graphite with no barrier, which may be too easy, the precursor alone first goes on depositing at 175 °C in rev-vdW-DF2. Only bare C atoms and chains become graphite, so any other fragments can jam the face, and delay that by over 100 K.", "rev-vdW-DF2": 323.0, "r²SCAN+rVV10": 323.0, "optB88-vdW": 323.0}], "agreement": {"all methods but RPBE": {"on_each_member's_sign": {"agree": 6, "disagree": 0}, "on_each_pair's_order": {"agree": 0, "disagree": 0, "too_close_to_tell": 15}}, "all methods": {"on_each_member's_sign": {"agree": 6, "disagree": 0}, "on_each_pair's_order": {"agree": 0, "disagree": 0, "too_close_to_tell": 15}}, "r²SCAN+rVV10 against rev-vdW-DF2": {"on_each_member's_sign": {"agree": 6, "disagree": 0}, "on_each_pair's_order": {"agree": 0, "disagree": 0, "too_close_to_tell": 15}, "mean_difference": 0.0, "mean_absolute_difference_as_percent_of_the_mean_size": 0.0, "mean_absolute_difference_in_changes_between_members_as_percent_of_their_mean_size": null}, "optB88-vdW against rev-vdW-DF2": {"on_each_member's_sign": {"agree": 6, "disagree": 0}, "on_each_pair's_order": {"agree": 0, "disagree": 0, "too_close_to_tell": 15}, "mean_difference": 0.0, "mean_absolute_difference_as_percent_of_the_mean_size": 0.0, "mean_absolute_difference_in_changes_between_members_as_percent_of_their_mean_size": null}, "RPBE against rev-vdW-DF2": {"on_each_member's_sign": {"agree": 2, "disagree": 0}, "on_each_pair's_order": {"agree": 0, "disagree": 0, "too_close_to_tell": 1}, "mean_difference": 12.5, "mean_absolute_difference_as_percent_of_the_mean_size": 3.9, "mean_absolute_difference_in_changes_between_members_as_percent_of_their_mean_size": null}}}, {"quantity": "the lowest temperature at which the precursor by itself goes on depositing if its carbon can also become graphite with no barrier, in K", "methods_and_checks": ["Our own mean-field simulations of thermal ALD on one face of the film, every 25 °C from 50 to 650 °C, with rate constants from plane-wave DFT: rev-vdW-DF2's structures and vibrations, and each functional's single points. Doses are 10 Pa of the precursor for 2 s and 100 Pa of each co-reactant for 10 s. optB88-vdW is close kin to rev-vdW-DF2, and RPBE has no dispersion, which can give a molecule a false barrier to landing. The model has only the film's own surface and buries free carbon only where a quantity says so, so it can miss the decomposition that ends a real window. It assumes that by-products never return, so that an uphill cycle can run, that a dose of Si or B limits itself, and that just one layer of a compound film can react in a cycle, and mixes freely. It also assumes that H and a co-reactant's own species don't crowd the precursor's, though in DFT's layers they do. Many windows rest on that, so a note gives rev-vdW-DF2's value with shared crowding where it differs. Each cycle has its own list of steps, whose choice can change a carbon-bearing precursor's growth hundreds of times, and decide whether there is any. A full layer can jam, since a step's products need their whole size in it, which can give a false lack of growth. Growth can be very sensitive to those sizes: making one residue 7% smaller cut one cycle's a hundredfold, and giving fragments that differ only in H their own sizes, in place of one, moved some onsets by over 200 K, in several functionals alike. Growth counts as the film's where it's near its composition, the precursor doesn't go on depositing with its residues, and no one foreign solid stays favoured, with over one atom a nm² of its foreign elements on the face, through all the doses (in unlimited growth, the precursor's) of the last cycle, or of most of the last ones where they swing. One usually is after some dose, so a real film may be impure. Growth doesn't count as self-limited where a longer dose of the precursor, or of a co-reactant with Al or Zn, was found to raise the deposit steeply, to several layers. All four functionals put every checked deposition from a halide, a carbonyl or RuO4 too far uphill, by about half of its enthalpy's mean size, so a lack of growth, or etching, may be false even where they agree. This model missed our pass mark against published processes (70% of each outcome right, and temperatures within 50 K, better than guessing their median and 75% in order). So did an earlier version, whose cases guided its changes. It ran at its own doses, on flat faces, and is fitted to no case, but wasn't built blind to any. Growth counted, self-limited or not, at any temperature that the paper tried, unless one foreign solid stayed favoured. The figures are rev-vdW-DF2's. Its new cases are too few for a pass. Of 6 processes that grew the metal, it grew it in 3, but all of those are just old cases with one more dose. In 6 that grew an oxide or a nitride, it grew no metal, but nothing else either. For 7 precursors, its temperatures of decomposition were a mean 219 K from the published ones (42% of the absolute temperature; +162 K with its sign), or 120 K (23%; +40 K) if their carbon can become graphite, against 85 K for guessing their median. Many of the published ones are only upper bounds, and one is disputed. On the old cases, which are no test of the changes, it grew the metal in 19 of the 24 that did (RPBE in 4, and rev-vdW-DF2 in 2 if every adsorbate crowds every other), and wrongly in 3 of the 11 that didn't. It was off by 78 K (16%; +58 K) in 18 lowest reported temperatures of growth, against 47 K for guessing, and by 267 K (50%; +255 K) in 8 of decomposition, or 126 K (24%; +37 K) with graphite, against 86 K. Temperatures outside 50 to 650 °C count as those ends, and without graphite 9 of the 15 precursors didn't decompose below 650 °C. Most of the processes that grew the metal burn the ligands of Ru, Rh or Ir, and none confirms the model's growth from a chloride, or of a silicide or an aluminide. The model also missed our pass mark on published processes for Co, Cu, Ni, Pt, W and four nitrides, with no silicide or aluminide among them. They were listed beforehand, but the model was then changed after runs on closely related cycles, and a few weren't calculated. In rev-vdW-DF2 it grew the metal in 13 of 15 that did (7 if every adsorbate crowds every other, and 4 in RPBE), though two of those were only a Cu precursor's own decomposition. The count stayed at 13 until more of nitrogen's steps were added, which made it 14, but that came after these results had been seen, so the gain is no test. It grew the metal in just 2 of 12 more that had been set aside as poorer tests. It grew a conducting nitride in 2 of 10 that did, and only from 450 °C. Of 28 that gave an oxide, another nitride or nothing, it wrongly grew the conductor in 11 (4 with that crowding), and nothing in 14. With O₂ or O₃ as the only co-reactant, all 12 processes of Co, Cu, Ni and W really gave oxides, but it gave the metal in 7. It was off by a mean 122 K (23% of the absolute temperature; +89 K with its sign) in 11 lowest reported temperatures of growth, most of all on the nitrides, against 79 K for guessing their median. In 11 temperatures of decomposition, many only bounds and none on Cu or Ni, it was off by 264 K (51%; +264 K), or 135 K (26%; +84 K) with graphite, against 66 K. Those figures count as 650 °C the 2 that didn't grow below that, and the 7 that didn't decompose (1 with graphite)."], "members": [{"member": "Pt(CH2CHCH2)2", "note": "Perhaps lower in rev-vdW-DF2, r²SCAN+rVV10 and optB88-vdW. As the precursor lands, a ligand already lets go of much of its hold on the metal, so its binding includes that, and its first barriers aren't those of the whole molecule. Whether a search finds such a form is partly chance, and can make similar precursors' binding differ by over 2 eV. The precursor's carbon has no sink in the model's main runs, so any that stays shuts the face, and limits the growth by assumption. A lack of deposition by the precursor alone, or a window's upper end, is therefore no sign that it's stable. In the other limit, if its carbon can also become graphite with no barrier, which may be too easy, the precursor alone first goes on depositing at 50 °C in rev-vdW-DF2. Only bare C atoms and chains become graphite, so any other fragments can jam the face, and delay that by over 100 K.", "rev-vdW-DF2": 323.0, "r²SCAN+rVV10": 323.0, "optB88-vdW": 323.0, "RPBE": 473.0}, {"member": "Pt(CH3)2(CO)2", "note": "With shared crowding, 473 K. The precursor's carbon has no sink in the model's main runs, so any that stays shuts the face, and limits the growth by assumption. A lack of deposition by the precursor alone, or a window's upper end, is therefore no sign that it's stable. In the other limit, if its carbon can also become graphite with no barrier, which may be too easy, the precursor alone first goes on depositing at 125 °C in rev-vdW-DF2. Only bare C atoms and chains become graphite, so any other fragments can jam the face, and delay that by over 100 K.", "rev-vdW-DF2": 398.0, "r²SCAN+rVV10": 398.0, "optB88-vdW": 398.0, "RPBE": 398.0}, {"member": "Pt(CH3)2(cod)", "note": "No temperature can be given in RPBE. With shared crowding, 673 K. As the precursor lands, a ligand already lets go of much of its hold on the metal, so its binding includes that, and its first barriers aren't those of the whole molecule. Whether a search finds such a form is partly chance, and can make similar precursors' binding differ by over 2 eV. The precursor's carbon has no sink in the model's main runs, so any that stays shuts the face, and limits the growth by assumption. A lack of deposition by the precursor alone, or a window's upper end, is therefore no sign that it's stable. In the other limit, if its carbon can also become graphite with no barrier, which may be too easy, the precursor alone first goes on depositing at 450 °C in rev-vdW-DF2. Only bare C atoms and chains become graphite, so any other fragments can jam the face, and delay that by over 100 K.", "rev-vdW-DF2": 723.0, "r²SCAN+rVV10": 773.0, "optB88-vdW": 673.0}, {"member": "Pt(CH3)3Cp", "note": "No temperature can be given in RPBE. With shared crowding, 723 K. As the precursor lands, a ligand already lets go of much of its hold on the metal, so its binding includes that, and its first barriers aren't those of the whole molecule. Whether a search finds such a form is partly chance, and can make similar precursors' binding differ by over 2 eV. The precursor's carbon has no sink in the model's main runs, so any that stays shuts the face, and limits the growth by assumption. A lack of deposition by the precursor alone, or a window's upper end, is therefore no sign that it's stable. In the other limit, if its carbon can also become graphite with no barrier, which may be too easy, the precursor alone first goes on depositing at 425 °C in rev-vdW-DF2. Only bare C atoms and chains become graphite, so any other fragments can jam the face, and delay that by over 100 K.", "rev-vdW-DF2": 698.0, "r²SCAN+rVV10": 773.0, "optB88-vdW": 698.0}, {"member": "Pt(MeCp)(CH3)3", "note": "No temperature can be given in RPBE. With shared crowding, 673 K. The precursor's carbon has no sink in the model's main runs, so any that stays shuts the face, and limits the growth by assumption. A lack of deposition by the precursor alone, or a window's upper end, is therefore no sign that it's stable. In the other limit, if its carbon can also become graphite with no barrier, which may be too easy, the precursor alone first goes on depositing at 425 °C in rev-vdW-DF2. Only bare C atoms and chains become graphite, so any other fragments can jam the face, and delay that by over 100 K.", "rev-vdW-DF2": 698.0, "r²SCAN+rVV10": 748.0, "optB88-vdW": 498.0}, {"member": "Pt(acac)2", "note": "No temperature can be given in RPBE. With shared crowding, 473 K. The precursor's carbon has no sink in the model's main runs, so any that stays shuts the face, and limits the growth by assumption. A lack of deposition by the precursor alone, or a window's upper end, is therefore no sign that it's stable. In the other limit, if its carbon can also become graphite with no barrier, which may be too easy, the precursor alone first goes on depositing at 175 °C in rev-vdW-DF2. Only bare C atoms and chains become graphite, so any other fragments can jam the face, and delay that by over 100 K.", "rev-vdW-DF2": 448.0, "r²SCAN+rVV10": 423.0, "optB88-vdW": 473.0}], "agreement": {"all methods but RPBE": {"on_each_member's_sign": {"agree": 6, "disagree": 0}, "on_each_pair's_order": {"agree": 10, "disagree": 0, "too_close_to_tell": 5}}, "all methods": {"on_each_member's_sign": {"agree": 6, "disagree": 0}, "on_each_pair's_order": {"agree": 9, "disagree": 1, "too_close_to_tell": 5}}, "r²SCAN+rVV10 against rev-vdW-DF2": {"on_each_member's_sign": {"agree": 6, "disagree": 0}, "on_each_pair's_order": {"agree": 11, "disagree": 0, "too_close_to_tell": 4}, "mean_absolute_difference_as_percent_of_the_mean_size": 6.1, "mean_absolute_difference_in_changes_between_members_as_percent_of_their_mean_size": 22.2}, "optB88-vdW against rev-vdW-DF2": {"on_each_member's_sign": {"agree": 6, "disagree": 0}, "on_each_pair's_order": {"agree": 11, "disagree": 0, "too_close_to_tell": 4}, "mean_difference": -37.5, "mean_absolute_difference_as_percent_of_the_mean_size": 8.4, "mean_absolute_difference_in_changes_between_members_as_percent_of_their_mean_size": 40.5}, "RPBE against rev-vdW-DF2": {"on_each_member's_sign": {"agree": 2, "disagree": 0}, "on_each_pair's_order": {"agree": 0, "disagree": 1}, "mean_absolute_difference_as_percent_of_the_mean_size": 20.8, "mean_absolute_difference_in_changes_between_members_as_percent_of_their_mean_size": 200.0}}}, {"quantity": "the width of the film's window of self-limited growth up to 400 °C, in K (25 for each temperature in it)", "methods_and_checks": ["Our own mean-field simulations of thermal ALD on one face of the film, every 25 °C from 50 to 650 °C, with rate constants from plane-wave DFT: rev-vdW-DF2's structures and vibrations, and each functional's single points. Doses are 10 Pa of the precursor for 2 s and 100 Pa of each co-reactant for 10 s. optB88-vdW is close kin to rev-vdW-DF2, and RPBE has no dispersion, which can give a molecule a false barrier to landing. The model has only the film's own surface and buries free carbon only where a quantity says so, so it can miss the decomposition that ends a real window. It assumes that by-products never return, so that an uphill cycle can run, that a dose of Si or B limits itself, and that just one layer of a compound film can react in a cycle, and mixes freely. It also assumes that H and a co-reactant's own species don't crowd the precursor's, though in DFT's layers they do. Many windows rest on that, so a note gives rev-vdW-DF2's value with shared crowding where it differs. Each cycle has its own list of steps, whose choice can change a carbon-bearing precursor's growth hundreds of times, and decide whether there is any. A full layer can jam, since a step's products need their whole size in it, which can give a false lack of growth. Growth can be very sensitive to those sizes: making one residue 7% smaller cut one cycle's a hundredfold, and giving fragments that differ only in H their own sizes, in place of one, moved some onsets by over 200 K, in several functionals alike. Growth counts as the film's where it's near its composition, the precursor doesn't go on depositing with its residues, and no one foreign solid stays favoured, with over one atom a nm² of its foreign elements on the face, through all the doses (in unlimited growth, the precursor's) of the last cycle, or of most of the last ones where they swing. One usually is after some dose, so a real film may be impure. Growth doesn't count as self-limited where a longer dose of the precursor, or of a co-reactant with Al or Zn, was found to raise the deposit steeply, to several layers. All four functionals put every checked deposition from a halide, a carbonyl or RuO4 too far uphill, by about half of its enthalpy's mean size, so a lack of growth, or etching, may be false even where they agree. This model missed our pass mark against published processes (70% of each outcome right, and temperatures within 50 K, better than guessing their median and 75% in order). So did an earlier version, whose cases guided its changes. It ran at its own doses, on flat faces, and is fitted to no case, but wasn't built blind to any. Growth counted, self-limited or not, at any temperature that the paper tried, unless one foreign solid stayed favoured. The figures are rev-vdW-DF2's. Its new cases are too few for a pass. Of 6 processes that grew the metal, it grew it in 3, but all of those are just old cases with one more dose. In 6 that grew an oxide or a nitride, it grew no metal, but nothing else either. For 7 precursors, its temperatures of decomposition were a mean 219 K from the published ones (42% of the absolute temperature; +162 K with its sign), or 120 K (23%; +40 K) if their carbon can become graphite, against 85 K for guessing their median. Many of the published ones are only upper bounds, and one is disputed. On the old cases, which are no test of the changes, it grew the metal in 19 of the 24 that did (RPBE in 4, and rev-vdW-DF2 in 2 if every adsorbate crowds every other), and wrongly in 3 of the 11 that didn't. It was off by 78 K (16%; +58 K) in 18 lowest reported temperatures of growth, against 47 K for guessing, and by 267 K (50%; +255 K) in 8 of decomposition, or 126 K (24%; +37 K) with graphite, against 86 K. Temperatures outside 50 to 650 °C count as those ends, and without graphite 9 of the 15 precursors didn't decompose below 650 °C. Most of the processes that grew the metal burn the ligands of Ru, Rh or Ir, and none confirms the model's growth from a chloride, or of a silicide or an aluminide. The model also missed our pass mark on published processes for Co, Cu, Ni, Pt, W and four nitrides, with no silicide or aluminide among them. They were listed beforehand, but the model was then changed after runs on closely related cycles, and a few weren't calculated. In rev-vdW-DF2 it grew the metal in 13 of 15 that did (7 if every adsorbate crowds every other, and 4 in RPBE), though two of those were only a Cu precursor's own decomposition. The count stayed at 13 until more of nitrogen's steps were added, which made it 14, but that came after these results had been seen, so the gain is no test. It grew the metal in just 2 of 12 more that had been set aside as poorer tests. It grew a conducting nitride in 2 of 10 that did, and only from 450 °C. Of 28 that gave an oxide, another nitride or nothing, it wrongly grew the conductor in 11 (4 with that crowding), and nothing in 14. With O₂ or O₃ as the only co-reactant, all 12 processes of Co, Cu, Ni and W really gave oxides, but it gave the metal in 7. It was off by a mean 122 K (23% of the absolute temperature; +89 K with its sign) in 11 lowest reported temperatures of growth, most of all on the nitrides, against 79 K for guessing their median. In 11 temperatures of decomposition, many only bounds and none on Cu or Ni, it was off by 264 K (51%; +264 K), or 135 K (26%; +84 K) with graphite, against 66 K. Those figures count as 650 °C the 2 that didn't grow below that, and the 7 that didn't decompose (1 with graphite)."], "members": [{"member": "Pt(CH2CHCH2)2", "note": "With shared crowding, 50 K. The precursor's own deposition leaves 75 K of rev-vdW-DF2's window if its carbon can also become graphite with no barrier. At 300 °C rev-vdW-DF2 favours solid C after Pt(CH2CHCH2)2, by 1.39 eV an atom; and Pt3O4 after O2, by 0.12 eV an atom. The model keeps such atoms on top, for another dose to remove, so a real film may be less pure, or that solid. As the precursor lands, a ligand already lets go of much of its hold on the metal, so its binding includes that, and its first barriers aren't those of the whole molecule. Whether a search finds such a form is partly chance, and can make similar precursors' binding differ by over 2 eV. The precursor's carbon has no sink in the model's main runs, so any that stays shuts the face, and limits the growth by assumption. A lack of deposition by the precursor alone, or a window's upper end, is therefore no sign that it's stable. In the other limit, if its carbon can also become graphite with no barrier, which may be too easy, the precursor alone first goes on depositing at 50 °C in rev-vdW-DF2. Only bare C atoms and chains become graphite, so any other fragments can jam the face, and delay that by over 100 K. PtO2 leaves as fast as its vapour pressure in the model allows at 450 to 500 °C in optB88-vdW. That rate is an upper bound, and the pressure can be several powers of ten off, so any etching, onset or end of growth there is unsure. Growth counts as self-limited at 250 to 325 °C in rev-vdW-DF2; 300 to 400 °C in r²SCAN+rVV10; 275 °C in optB88-vdW, though it's unlimited at a lower temperature. Only thresholds tell the two apart, so it may still rise in step with the dose. ", "rev-vdW-DF2": 100.0, "r²SCAN+rVV10": 125.0}, {"member": "Pt(CH3)2(CO)2", "note": "The precursor's carbon has no sink in the model's main runs, so any that stays shuts the face, and limits the growth by assumption. A lack of deposition by the precursor alone, or a window's upper end, is therefore no sign that it's stable. In the other limit, if its carbon can also become graphite with no barrier, which may be too easy, the precursor alone first goes on depositing at 125 °C in rev-vdW-DF2. Only bare C atoms and chains become graphite, so any other fragments can jam the face, and delay that by over 100 K. PtO2 leaves as fast as its vapour pressure in the model allows at 450 to 500 °C in optB88-vdW. That rate is an upper bound, and the pressure can be several powers of ten off, so any etching, onset or end of growth there is unsure. Growth counts as self-limited at 125 °C in optB88-vdW, but may not be saturated, since at up to 100 K less the deposit rises steeply with a longer dose.", "rev-vdW-DF2": 0.0, "r²SCAN+rVV10": 50.0, "optB88-vdW": 0.0, "RPBE": 0.0}, {"member": "Pt(CH3)2(cod)", "note": "With shared crowding, 0 K. At 300 °C rev-vdW-DF2 favours solid C after Pt(CH3)2(cod), by 1.09 eV an atom; and Pt3O4 after O2, by 0.12 eV an atom. The model keeps such atoms on top, for another dose to remove, so a real film may be less pure, or that solid. As the precursor lands, a ligand already lets go of much of its hold on the metal, so its binding includes that, and its first barriers aren't those of the whole molecule. Whether a search finds such a form is partly chance, and can make similar precursors' binding differ by over 2 eV. The precursor's carbon has no sink in the model's main runs, so any that stays shuts the face, and limits the growth by assumption. A lack of deposition by the precursor alone, or a window's upper end, is therefore no sign that it's stable. In the other limit, if its carbon can also become graphite with no barrier, which may be too easy, the precursor alone first goes on depositing at 450 °C in rev-vdW-DF2. Only bare C atoms and chains become graphite, so any other fragments can jam the face, and delay that by over 100 K. PtO2 leaves as fast as its vapour pressure in the model allows at 450 to 500 °C in optB88-vdW. That rate is an upper bound, and the pressure can be several powers of ten off, so any etching, onset or end of growth there is unsure. Up to 400 °C the film is etched as PtO2 in only some functionals (325 to 400 °C in RPBE), so that may be their error. At 325 °C that gas's vapour pressure is about 1e-10 Pa in rev-vdW-DF2, 1e-17 Pa in r²SCAN+rVV10, 1e-11 Pa in optB88-vdW and 1e3 Pa in RPBE.", "rev-vdW-DF2": 250.0, "r²SCAN+rVV10": 175.0, "optB88-vdW": 200.0, "RPBE": 0.0}, {"member": "Pt(CH3)3Cp", "note": "With shared crowding, 250 K. At 300 °C rev-vdW-DF2 favours solid C after Pt(CH3)3Cp, by 0.96 eV an atom; and Pt3O4 after O2, by 0.12 eV an atom. The model keeps such atoms on top, for another dose to remove, so a real film may be less pure, or that solid. As the precursor lands, a ligand already lets go of much of its hold on the metal, so its binding includes that, and its first barriers aren't those of the whole molecule. Whether a search finds such a form is partly chance, and can make similar precursors' binding differ by over 2 eV. The precursor's carbon has no sink in the model's main runs, so any that stays shuts the face, and limits the growth by assumption. A lack of deposition by the precursor alone, or a window's upper end, is therefore no sign that it's stable. In the other limit, if its carbon can also become graphite with no barrier, which may be too easy, the precursor alone first goes on depositing at 425 °C in rev-vdW-DF2. Only bare C atoms and chains become graphite, so any other fragments can jam the face, and delay that by over 100 K. PtO2 leaves as fast as its vapour pressure in the model allows at 450 to 500 °C in optB88-vdW. That rate is an upper bound, and the pressure can be several powers of ten off, so any etching, onset or end of growth there is unsure. Up to 400 °C the film is etched as PtO2 in only some functionals (325 to 400 °C in RPBE), so that may be their error. At 325 °C that gas's vapour pressure is about 1e-10 Pa in rev-vdW-DF2, 1e-17 Pa in r²SCAN+rVV10, 1e-11 Pa in optB88-vdW and 1e3 Pa in RPBE.", "rev-vdW-DF2": 225.0, "r²SCAN+rVV10": 200.0, "optB88-vdW": 225.0, "RPBE": 0.0}, {"member": "Pt(MeCp)(CH3)3", "note": "With shared crowding, 175 K. At 300 °C rev-vdW-DF2 favours solid C after Pt(MeCp)(CH3)3, by 0.99 eV an atom; and Pt3O4 after O2, by 0.12 eV an atom. The model keeps such atoms on top, for another dose to remove, so a real film may be less pure, or that solid. The precursor's carbon has no sink in the model's main runs, so any that stays shuts the face, and limits the growth by assumption. A lack of deposition by the precursor alone, or a window's upper end, is therefore no sign that it's stable. In the other limit, if its carbon can also become graphite with no barrier, which may be too easy, the precursor alone first goes on depositing at 425 °C in rev-vdW-DF2. Only bare C atoms and chains become graphite, so any other fragments can jam the face, and delay that by over 100 K. PtO2 leaves as fast as its vapour pressure in the model allows at 450 to 500 °C in optB88-vdW. That rate is an upper bound, and the pressure can be several powers of ten off, so any etching, onset or end of growth there is unsure. Up to 400 °C the film is etched as PtO2 in only some functionals (325 to 400 °C in RPBE), so that may be their error. At 325 °C that gas's vapour pressure is about 1e-10 Pa in rev-vdW-DF2, 1e-17 Pa in r²SCAN+rVV10, 1e-11 Pa in optB88-vdW and 1e3 Pa in RPBE.", "rev-vdW-DF2": 250.0, "r²SCAN+rVV10": 175.0, "optB88-vdW": 175.0, "RPBE": 0.0}, {"member": "Pt(PF3)4", "note": "At 50 °C rev-vdW-DF2 favours solid Pt3O4 after O2, by 0.12 eV an atom. The model keeps such atoms on top, for another dose to remove, so a real film may be less pure, or that solid. PtO2 leaves as fast as its vapour pressure in the model allows at 450 to 500 °C in optB88-vdW. That rate is an upper bound, and the pressure can be several powers of ten off, so any etching, onset or end of growth there is unsure. Up to 400 °C the film is etched as PtO2 in only some functionals (325 to 400 °C in RPBE), so that may be their error. At 325 °C that gas's vapour pressure is about 1e-10 Pa in rev-vdW-DF2, 1e-17 Pa in r²SCAN+rVV10, 1e-11 Pa in optB88-vdW and 1e3 Pa in RPBE.", "optB88-vdW": 0.0, "RPBE": 0.0}, {"member": "Pt(acac)2", "note": "The precursor's own deposition leaves 0 K of rev-vdW-DF2's window if its carbon can also become graphite with no barrier. At 300 °C rev-vdW-DF2 favours solid C after Pt(acac)2, by 1.09 eV an atom; and Pt3O4 after O2, by 0.12 eV an atom. The model keeps such atoms on top, for another dose to remove, so a real film may be less pure, or that solid. The precursor's carbon has no sink in the model's main runs, so any that stays shuts the face, and limits the growth by assumption. A lack of deposition by the precursor alone, or a window's upper end, is therefore no sign that it's stable. In the other limit, if its carbon can also become graphite with no barrier, which may be too easy, the precursor alone first goes on depositing at 175 °C in rev-vdW-DF2. Only bare C atoms and chains become graphite, so any other fragments can jam the face, and delay that by over 100 K. PtO2 leaves as fast as its vapour pressure in the model allows at 450 to 500 °C in optB88-vdW. That rate is an upper bound, and the pressure can be several powers of ten off, so any etching, onset or end of growth there is unsure. Up to 400 °C the film is etched as PtO2 in only some functionals (325 to 400 °C in RPBE), so that may be their error. At 325 °C that gas's vapour pressure is about 1e-10 Pa in rev-vdW-DF2, 1e-17 Pa in r²SCAN+rVV10, 1e-11 Pa in optB88-vdW and 1e3 Pa in RPBE.", "rev-vdW-DF2": 250.0, "r²SCAN+rVV10": 350.0, "optB88-vdW": 200.0, "RPBE": 0.0}]}]}